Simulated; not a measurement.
{"formula": "Hf5P2Te4", "space_group": "R-3m", "property": "orbital make-up of the electronic states", "method": {"name": "r²SCAN+rVV10, with Löwdin's projections of the states", "program": "our DFT code", "known_error": "In our tests on 61 crystals, our DFT code and VASP agreed within 0.05 eV on a centre and 1 point on a share nine times in ten, but another choice of orbitals often changes a share by 10 to 60% of itself, and typically moves a centre by 0.1 eV, or by 0.3 for an early metal's d and 0.7 for a metal's p."}, "notes": ["Our DFT code projects the states on free atoms' orbitals, made orthogonal by Löwdin's method, and our own script averages over energy, so counts and shares are approximate.", "A shell's centre is the mean energy of the middle 80% of its filled states, over all its element's atoms, and its marks are the means around their 10% and 90% points. Its count includes its share of the bonds, so a formally empty shell has one too.", "Energies are from the Fermi level, and states are counted down to −17 eV. A shell may have gaps between its marks, so its centre is a mean and needn't be a level. Weight in a distant band can pull a mark far out, and the centre too.", "Densities of states are of both spins, and are converged to about 5%, except beside narrow peaks and in dips. Those at the Fermi level are averaged over about 0.1 eV, so beside a steep edge they take in its tail.", "The rest of the states lies in shells that aren't named, such as most elements' outer s, or in no orbital, as between the atoms. Most metals' empty p shells aren't projected on, so their neighbours' counts and shares take in part of that weight.", "These states are calculated without spin–orbit coupling, which would split Hf 5d and Te 5p."], "values": {"filled_shells": {"Hf 5d": {"electrons_per_atom": 3.2, "centre_eV": -3.25, "lower_mark_eV": null, "upper_mark_eV": -0.6}, "P 3p": {"electrons_per_atom": 3.7, "centre_eV": -4.62, "lower_mark_eV": -6.3, "upper_mark_eV": -3.1}, "Te 5s": {"electrons_per_atom": 1.7, "centre_eV": -11.96, "lower_mark_eV": -13.7, "upper_mark_eV": -8.6}, "Te 5p": {"electrons_per_atom": 4.3, "centre_eV": -3.72, "lower_mark_eV": -6.4, "upper_mark_eV": -1.3}}, "states_at_the_fermi_level_per_eV_per_atom": 0.24, "mean_states_per_eV_per_atom_in_ranges_from_the_fermi_level": {"−1.5 to 0 eV": 0.47, "−0.3 to 0 eV": 0.19, "0 to 0.3 eV": 0.27, "0 to 1.5 eV": 0.44}, "shares_at_the_fermi_level_percent": {"Hf 5d": 77, "Te 5p": 14, "P 3p": 3, "Te 5s": 1, "the rest": 5}, "states_at_the_fermi_level_per_eV_per_atom_of_its_element": {"Hf 5d": 0.41, "P 3p": 0.041, "Te 5s": 0.006, "Te 5p": 0.092}}, "structure": {"cell": {"a": 3.774, "c": 61.148}, "sites": [["Hf", "3a", 0, 0, 0], ["Hf", "6c", 0, 0, 0.0638], ["Hf", "6c", 0, 0, 0.4418], ["P", "6c", 0, 0, 0.2477], ["Te", "6c", 0, 0, 0.139], ["Te", "6c", 0, 0, 0.3642]], "relaxed_in": "r²SCAN+rVV10", "starting_structure": "a guess, made by putting other elements into another crystal's structure, and relaxing or resizing it with learned potentials"}, "ground_state": {"method": "r²SCAN+rVV10", "program": "our DFT code", "energy_above_hull_meV_per_atom": 45, "magnetic_order": "none"}, "notes_on_the_results": {"notes": ["Part of Hf 5d lies far down, among the s bands, which pull its lower mark down to −9.0 eV, so that isn't given as a value.", "Within 1.5 eV of the Fermi level the density of states, per eV and atom and averaged over about 0.1 eV, is highest (0.76) at −1.00 eV. It stays above half of that from −1.48 to −0.48 eV. Within 1.5 eV of the Fermi level it is lowest (0.18) at −0.10 eV."]}, "run_times": {"this_property": ["Our DFT code, r²SCAN+rVV10 single point with density of states (11 atoms, 11×11×11 k-mesh, 20×20×20 k-mesh for the density of states): 2.0 min on 16 vCPUs (AMD EPYC)."]}}